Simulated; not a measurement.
{"series": "Guests in Ni₃Si, between the sites", "what_changes": "the guest", "about": "These values are gathered from the members' own records, and the series may have further members that aren't given here. A pair of members is compared in the methods that have both. The methods disagree on it if two put it in opposite orders, each by more than any stated margin, and it's otherwise too close to tell if one is within that margin. Signs are counted likewise. A percentage is null where the mean size is within the margin. Agreement between methods doesn't show that they're right.", "quantities": [{"quantity": "the solution energy from the guest's element, in eV", "methods_and_checks": ["Calculated in the DFT code at 0 K, at r²SCAN's structures, which began from a learned potential's search. The other methods are single points. These solution energies haven't been checked against measurements."], "members": [{"member": "Li", "r²SCAN": 3.71, "PBEsol": 3.62, "RPBE": 3.21, "optB86b-vdW": 3.31}, {"member": "Be", "r²SCAN": 2.36, "PBEsol": 2.3, "RPBE": 1.94, "optB86b-vdW": 2.05}, {"member": "Na", "note": "In its lowest form the guest has taken a host atom's site, and pushed that atom out.", "r²SCAN": 6.2, "PBEsol": 6.27, "RPBE": 5.57, "optB86b-vdW": 5.64}, {"member": "Mg", "note": "In its lowest form the guest has taken a host atom's site, and pushed that atom out.", "r²SCAN": 4.17, "PBEsol": 4.15, "RPBE": 3.51, "optB86b-vdW": 3.65}, {"member": "Al", "note": "In its lowest form the guest has taken a host atom's site, and pushed that atom out. A structure with a host atom further away lies about 0.1 eV lower, and isn't counted. Its own record lists a doubt.", "r²SCAN": 3.01, "PBEsol": 3.04, "RPBE": 2.49, "optB86b-vdW": 2.64}, {"member": "Ti", "note": "In its lowest form the guest has taken a host atom's site, and pushed that atom out.", "r²SCAN": 3.19, "PBEsol": 3.17, "RPBE": 2.63, "optB86b-vdW": 2.75}, {"member": "V", "note": "In its lowest form the guest has taken a host atom's site, and pushed that atom out.", "r²SCAN": 3.95, "PBEsol": 4.06, "RPBE": 3.46, "optB86b-vdW": 3.67}, {"member": "Cr", "note": "In its lowest form the guest has taken a host atom's site, and pushed that atom out.", "r²SCAN": 4.23, "PBEsol": 4.54, "RPBE": 3.78, "optB86b-vdW": 4.1}, {"member": "Mn", "note": "In its lowest form the guest has taken a host atom's site, and pushed that atom out.", "r²SCAN": 3.59, "PBEsol": 4.06, "RPBE": 3.28, "optB86b-vdW": 3.62}, {"member": "Fe", "note": "In its lowest form the guest has taken a host atom's site, and pushed that atom out.", "r²SCAN": 4.13, "PBEsol": 4.23, "RPBE": 3.62, "optB86b-vdW": 3.86}, {"member": "Co", "r²SCAN": 4.13, "PBEsol": 3.97, "RPBE": 3.49, "optB86b-vdW": 3.63}, {"member": "Cu", "note": "In its lowest form the guest has taken a host atom's site, and pushed that atom out.", "r²SCAN": 4.06, "PBEsol": 4.01, "RPBE": 3.52, "optB86b-vdW": 3.67}, {"member": "Zn", "note": "In its lowest form the guest has taken a host atom's site, and pushed that atom out.", "r²SCAN": 3.93, "PBEsol": 3.89, "RPBE": 3.42, "optB86b-vdW": 3.54}, {"member": "Ga", "note": "In its lowest form the guest has taken a host atom's site, and pushed that atom out.", "r²SCAN": 3.54, "PBEsol": 3.47, "RPBE": 3.02, "optB86b-vdW": 3.16}, {"member": "Ge", "note": "In its lowest form the guest has taken a host atom's site, and pushed that atom out.", "r²SCAN": 3.92, "PBEsol": 3.68, "RPBE": 3.31, "optB86b-vdW": 3.44}, {"member": "Nb", "note": "In its lowest form the guest has taken a host atom's site, and pushed that atom out. A structure with a host atom further away lies about 0.1 eV lower, and isn't counted. Its own record lists a doubt.", "r²SCAN": 4.28, "PBEsol": 4.24, "RPBE": 3.56, "optB86b-vdW": 3.79}, {"member": "Mo", "note": "In its lowest form the guest has taken a host atom's site, and pushed that atom out.", "r²SCAN": 4.98, "PBEsol": 4.89, "RPBE": 4.26, "optB86b-vdW": 4.49}, {"member": "Ru", "note": "In its lowest form the guest has taken a host atom's site, and pushed that atom out.", "r²SCAN": 4.43, "PBEsol": 4.47, "RPBE": 3.84, "optB86b-vdW": 4.09}, {"member": "Rh", "note": "In its lowest form the guest has taken a host atom's site, and pushed that atom out.", "r²SCAN": 3.75, "PBEsol": 3.76, "RPBE": 3.19, "optB86b-vdW": 3.41}, {"member": "Pd", "note": "In its lowest form the guest has taken a host atom's site, and pushed that atom out.", "r²SCAN": 3.94, "PBEsol": 3.81, "RPBE": 3.32, "optB86b-vdW": 3.48}, {"member": "Ag", "note": "In its lowest form the guest has taken a host atom's site, and pushed that atom out.", "r²SCAN": 5.29, "PBEsol": 5.03, "RPBE": 4.58, "optB86b-vdW": 4.68}, {"member": "Cd", "note": "In its lowest form the guest has taken a host atom's site, and pushed that atom out.", "r²SCAN": 5.4, "PBEsol": 5.21, "RPBE": 4.75, "optB86b-vdW": 4.81}, {"member": "In", "note": "In its lowest form the guest has taken a host atom's site, and pushed that atom out. A structure with a host atom further away lies about 0.4 eV lower, and isn't counted. Its own record lists a doubt.", "r²SCAN": 5.2, "PBEsol": 5.09, "RPBE": 4.63, "optB86b-vdW": 4.72}, {"member": "Sn", "note": "In its lowest form the guest has taken a host atom's site, and pushed that atom out. A structure with a host atom further away lies about 0.8 eV lower, and isn't counted. Its own record lists a doubt.", "r²SCAN": 5.28, "PBEsol": 5.12, "RPBE": 4.59, "optB86b-vdW": 4.77}, {"member": "Ta", "note": "In its lowest form the guest has taken a host atom's site, and pushed that atom out. A structure with a host atom further away lies about 0.1 eV lower, and isn't counted. Its own record lists a doubt.", "r²SCAN": 4.11, "PBEsol": 4.08, "RPBE": 3.44, "optB86b-vdW": 3.66}, {"member": "W", "note": "In its lowest form the guest has taken a host atom's site, and pushed that atom out.", "r²SCAN": 5.13, "PBEsol": 5.02, "RPBE": 4.41, "optB86b-vdW": 4.63}, {"member": "Re", "note": "In its lowest form the guest has taken a host atom's site, and pushed that atom out.", "r²SCAN": 5.12, "PBEsol": 5.12, "RPBE": 4.49, "optB86b-vdW": 4.73}, {"member": "Os", "note": "In its lowest form the guest has taken a host atom's site, and pushed that atom out.", "r²SCAN": 4.87, "PBEsol": 4.91, "RPBE": 4.28, "optB86b-vdW": 4.52}, {"member": "Ir", "note": "In its lowest form the guest has taken a host atom's site, and pushed that atom out.", "r²SCAN": 3.96, "PBEsol": 4.03, "RPBE": 3.42, "optB86b-vdW": 3.65}, {"member": "Pt", "note": "In its lowest form the guest has taken a host atom's site, and pushed that atom out.", "r²SCAN": 3.68, "PBEsol": 3.66, "RPBE": 3.11, "optB86b-vdW": 3.31}, {"member": "Au", "note": "In its lowest form the guest has taken a host atom's site, and pushed that atom out.", "r²SCAN": 4.89, "PBEsol": 4.67, "RPBE": 4.18, "optB86b-vdW": 4.34}], "agreement": {"margin": 0.05, "all methods": {"on_each_member's_sign": {"agree": 31, "disagree": 0}, "on_each_pair's_order": {"agree": 403, "disagree": 15, "too_close_to_tell": 47}}, "PBEsol against r²SCAN": {"on_each_member's_sign": {"agree": 31, "disagree": 0}, "on_each_pair's_order": {"agree": 412, "disagree": 13, "too_close_to_tell": 40}, "mean_difference": -0.0277, "mean_absolute_difference_as_percent_of_the_mean_size": 2.5, "mean_absolute_difference_in_changes_between_members_as_percent_of_their_mean_size": 17.2}, "RPBE against r²SCAN": {"on_each_member's_sign": {"agree": 31, "disagree": 0}, "on_each_pair's_order": {"agree": 424, "disagree": 4, "too_close_to_tell": 37}, "mean_difference": -0.585, "mean_absolute_difference_as_percent_of_the_mean_size": 13.7, "mean_absolute_difference_in_changes_between_members_as_percent_of_their_mean_size": 12.2}, "optB86b-vdW against r²SCAN": {"on_each_member's_sign": {"agree": 31, "disagree": 0}, "on_each_pair's_order": {"agree": 408, "disagree": 7, "too_close_to_tell": 50}, "mean_difference": -0.407, "mean_absolute_difference_as_percent_of_the_mean_size": 9.6, "mean_absolute_difference_in_changes_between_members_as_percent_of_their_mean_size": 15.7}}}, {"quantity": "the migration barrier as an interstitial, along the easiest direction, in eV", "methods_and_checks": ["Calculated in the DFT code at 0 K, at r²SCAN's structures, which began from a learned potential's search. The other methods are single points. Interstitials' barriers in compounds haven't been checked against measurements."], "members": [{"member": "Li", "r²SCAN": 0.31, "PBEsol": 0.34, "RPBE": 0.22, "optB86b-vdW": 0.26}, {"member": "Be", "r²SCAN": 0.75, "PBEsol": 0.76, "RPBE": 0.6, "optB86b-vdW": 0.66}, {"member": "Na", "note": "In its lowest form the guest has taken a host atom's site, and pushed that atom out.", "r²SCAN": 1.67, "PBEsol": 1.64, "RPBE": 1.56, "optB86b-vdW": 1.58}, {"member": "Mg", "note": "In its lowest form the guest has taken a host atom's site, and pushed that atom out.", "r²SCAN": 1.8, "PBEsol": 1.74, "RPBE": 1.62, "optB86b-vdW": 1.65}, {"member": "Al", "note": "In its lowest form the guest has taken a host atom's site, and pushed that atom out. A structure with a host atom further away lies about 0.1 eV lower, and isn't counted. Its own record lists a doubt.", "r²SCAN": 1.14, "PBEsol": 1.07, "RPBE": 0.96, "optB86b-vdW": 0.99}, {"member": "Ti", "note": "In its lowest form the guest has taken a host atom's site, and pushed that atom out.", "r²SCAN": 1.52, "PBEsol": 1.46, "RPBE": 1.34, "optB86b-vdW": 1.34}, {"member": "V", "note": "In its lowest form the guest has taken a host atom's site, and pushed that atom out.", "r²SCAN": 0.97, "PBEsol": 0.82, "RPBE": 0.75, "optB86b-vdW": 0.73}, {"member": "Cr", "note": "In its lowest form the guest has taken a host atom's site, and pushed that atom out.", "r²SCAN": 1.08, "PBEsol": 0.62, "RPBE": 0.71, "optB86b-vdW": 0.6}, {"member": "Mn", "note": "In its lowest form the guest has taken a host atom's site, and pushed that atom out.", "r²SCAN": 1.17, "PBEsol": 0.67, "RPBE": 0.76, "optB86b-vdW": 0.66}, {"member": "Fe", "note": "In its lowest form the guest has taken a host atom's site, and pushed that atom out.", "r²SCAN": 0.62, "PBEsol": 0.31, "RPBE": 0.36, "optB86b-vdW": 0.28}, {"member": "Co", "r²SCAN": 0.24, "PBEsol": 0.32, "RPBE": 0.25, "optB86b-vdW": 0.28}, {"member": "Cu", "note": "In its lowest form the guest has taken a host atom's site, and pushed that atom out.", "r²SCAN": 0.41, "PBEsol": 0.4, "RPBE": 0.36, "optB86b-vdW": 0.38}, {"member": "Zn", "note": "In its lowest form the guest has taken a host atom's site, and pushed that atom out.", "r²SCAN": 0.74, "PBEsol": 0.71, "RPBE": 0.67, "optB86b-vdW": 0.68}, {"member": "Ga", "note": "In its lowest form the guest has taken a host atom's site, and pushed that atom out.", "r²SCAN": 0.97, "PBEsol": 0.92, "RPBE": 0.88, "optB86b-vdW": 0.89}, {"member": "Ge", "note": "In its lowest form the guest has taken a host atom's site, and pushed that atom out.", "r²SCAN": 0.81, "PBEsol": 0.79, "RPBE": 0.7, "optB86b-vdW": 0.73}, {"member": "Nb", "note": "In its lowest form the guest has taken a host atom's site, and pushed that atom out. A structure with a host atom further away lies about 0.1 eV lower, and isn't counted. Its own record lists a doubt.", "r²SCAN": 2.01, "PBEsol": 1.99, "RPBE": 1.73, "optB86b-vdW": 1.81}, {"member": "Mo", "note": "In its lowest form the guest has taken a host atom's site, and pushed that atom out.", "r²SCAN": 1.64, "PBEsol": 1.59, "RPBE": 1.34, "optB86b-vdW": 1.42}, {"member": "Ru", "note": "In its lowest form the guest has taken a host atom's site, and pushed that atom out. Its own record lists a doubt.", "r²SCAN": 1.21, "PBEsol": 1.17, "RPBE": 0.95, "optB86b-vdW": 1.03}, {"member": "Rh", "note": "In its lowest form the guest has taken a host atom's site, and pushed that atom out.", "r²SCAN": 1.35, "PBEsol": 1.33, "RPBE": 1.09, "optB86b-vdW": 1.19}, {"member": "Pd", "note": "In its lowest form the guest has taken a host atom's site, and pushed that atom out.", "r²SCAN": 1.47, "PBEsol": 1.47, "RPBE": 1.21, "optB86b-vdW": 1.34}, {"member": "Ag", "note": "In its lowest form the guest has taken a host atom's site, and pushed that atom out.", "r²SCAN": 1.72, "PBEsol": 1.7, "RPBE": 1.46, "optB86b-vdW": 1.57}, {"member": "Cd", "note": "In its lowest form the guest has taken a host atom's site, and pushed that atom out.", "r²SCAN": 2.03, "PBEsol": 1.98, "RPBE": 1.75, "optB86b-vdW": 1.85}, {"member": "In", "note": "In its lowest form the guest has taken a host atom's site, and pushed that atom out. A structure with a host atom further away lies about 0.4 eV lower, and isn't counted. Its own record lists a doubt.", "r²SCAN": 2.11, "PBEsol": 2.06, "RPBE": 1.81, "optB86b-vdW": 1.91}, {"member": "Sn", "note": "In its lowest form the guest has taken a host atom's site, and pushed that atom out. A structure with a host atom further away lies about 0.8 eV lower, and isn't counted. Its own record lists a doubt.", "r²SCAN": 1.89, "PBEsol": 1.86, "RPBE": 1.58, "optB86b-vdW": 1.69}, {"member": "Ta", "note": "In its lowest form the guest has taken a host atom's site, and pushed that atom out. A structure with a host atom further away lies about 0.1 eV lower, and isn't counted. Its own record lists a doubt.", "r²SCAN": 2.16, "PBEsol": 2.15, "RPBE": 1.87, "optB86b-vdW": 1.95}, {"member": "W", "note": "In its lowest form the guest has taken a host atom's site, and pushed that atom out.", "r²SCAN": 1.81, "PBEsol": 1.77, "RPBE": 1.48, "optB86b-vdW": 1.55}, {"member": "Re", "note": "In its lowest form the guest has taken a host atom's site, and pushed that atom out.", "r²SCAN": 1.33, "PBEsol": 1.29, "RPBE": 1.03, "optB86b-vdW": 1.11}, {"member": "Os", "note": "In its lowest form the guest has taken a host atom's site, and pushed that atom out. Its own record lists a doubt.", "r²SCAN": 1.27, "PBEsol": 1.25, "RPBE": 0.98, "optB86b-vdW": 1.07}, {"member": "Ir", "note": "In its lowest form the guest has taken a host atom's site, and pushed that atom out.", "r²SCAN": 1.39, "PBEsol": 1.38, "RPBE": 1.07, "optB86b-vdW": 1.2}, {"member": "Pt", "note": "In its lowest form the guest has taken a host atom's site, and pushed that atom out.", "r²SCAN": 1.53, "PBEsol": 1.55, "RPBE": 1.22, "optB86b-vdW": 1.37}, {"member": "Au", "note": "In its lowest form the guest has taken a host atom's site, and pushed that atom out.", "r²SCAN": 1.65, "PBEsol": 1.68, "RPBE": 1.36, "optB86b-vdW": 1.51}], "agreement": {"margin": 0.05, "all methods": {"on_each_member's_sign": {"agree": 31, "disagree": 0}, "on_each_pair's_order": {"agree": 415, "disagree": 13, "too_close_to_tell": 37}}, "PBEsol against r²SCAN": {"on_each_member's_sign": {"agree": 31, "disagree": 0}, "on_each_pair's_order": {"agree": 429, "disagree": 10, "too_close_to_tell": 26}, "mean_difference": -0.0639, "mean_absolute_difference_as_percent_of_the_mean_size": 5.7, "mean_absolute_difference_in_changes_between_members_as_percent_of_their_mean_size": 17.5}, "RPBE against r²SCAN": {"on_each_member's_sign": {"agree": 31, "disagree": 0}, "on_each_pair's_order": {"agree": 427, "disagree": 3, "too_close_to_tell": 35}, "mean_difference": -0.229, "mean_absolute_difference_as_percent_of_the_mean_size": 17.5, "mean_absolute_difference_in_changes_between_members_as_percent_of_their_mean_size": 18.6}, "optB86b-vdW against r²SCAN": {"on_each_member's_sign": {"agree": 31, "disagree": 0}, "on_each_pair's_order": {"agree": 424, "disagree": 9, "too_close_to_tell": 32}, "mean_difference": -0.177, "mean_absolute_difference_as_percent_of_the_mean_size": 13.7, "mean_absolute_difference_in_changes_between_members_as_percent_of_their_mean_size": 19.2}}}]}